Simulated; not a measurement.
{"series": "Adsorption of water and the alcohols, ROH, on hydroxylated monoclinic ZrO₂(-111), with 4.5 bridging OH per nm², beyond DFT", "what_changes": "the group R", "about": "These values are gathered from the members' own records, and the series may have further members that aren't given here. A pair of members is compared in the methods that have both. The methods disagree on it if two put it in opposite orders, each by more than any stated margin, and it's otherwise too close to tell if one is within that margin. Signs are counted likewise. A percentage is null where the mean size is within the margin. Agreement between methods doesn't show that they're right.", "quantities": [{"quantity": "adsorption energy, in eV", "methods_and_checks": ["Plane-wave PAW DFT, with one adsorbate in a periodic slab's cell. A learned potential proposed the poses, r²SCAN+rVV10 relaxed the best, and the other functionals took its lowest structure, which they relaxed again on metals and left as it was elsewhere, so another form may be lower in them. Each value is for the lowest structure found in which the adsorbate stays whole, counted from the clean slab and the free adsorbate, and is negative for binding. A member that reacted in every start, or in effect in its lowest structure, is missing. Reactions weren't searched for and no barrier was calculated, so a member with no remark on a lower product may be only metastable too. Members can also differ in their cell, as each one's coverage shows, and unlike surfaces in their slab's thickness and in how fully they're ended. The methods beyond DFT are single points on r²SCAN+rVV10's structures. The RPA takes the whole slab and PBEsol's orbitals, and rSE adds renormalised single excitations. A CCSD(T)-corrected value is RPA+rSE's on the slab, or failing that r²SCAN+rVV10's, plus CCSD(T)'s difference from it on a capped cluster."], "members": [{"member": "H2O", "note": "0.8 per nm²; O bonded to the surface's Zr at 2.26 Å, hydrogen-bonded, with 1 Zr–O bond of the slab opened; in r²SCAN+rVV10 its class is unchecked against measurements; in RPA+rSE its class is unchecked against measurements", "RPA+rSE": -1.07, "RPA": -1.03, "r²SCAN+rVV10": -1.23, "rev-vdW-DF2": -1.09, "RPBE-D3": -1.0, "HSE06-D3": -1.21, "ωB97M-V": -1.15}, {"member": "MeOH", "note": "0.8 per nm²; O bonded to the surface's Zr at 2.23 Å, hydrogen-bonded, with 1 Zr–O bond of the slab opened; in r²SCAN+rVV10 its class is unchecked against measurements; in RPA+rSE its class is unchecked against measurements", "RPA+rSE": -1.2, "RPA": -1.16, "r²SCAN+rVV10": -1.35, "rev-vdW-DF2": -1.22, "RPBE-D3": -1.11, "HSE06-D3": -1.39, "ωB97M-V": -1.31}, {"member": "EtOH", "note": "0.8 per nm²; O bonded to the surface's Zr at 2.23 Å, hydrogen-bonded, with 1 Zr–O bond of the slab opened; in r²SCAN+rVV10 its class is unchecked against measurements; in RPA+rSE its class is unchecked against measurements", "RPA+rSE": -1.23, "RPA": -1.18, "r²SCAN+rVV10": -1.38, "rev-vdW-DF2": -1.24, "RPBE-D3": -1.15, "HSE06-D3": -1.44, "ωB97M-V": -1.35}], "agreement": {"margin": 0.05, "all methods": {"on_each_member's_sign": {"agree": 3, "disagree": 0}, "on_each_pair's_order": {"agree": 2, "disagree": 0, "too_close_to_tell": 1}}, "RPA against RPA+rSE": {"on_each_member's_sign": {"agree": 3, "disagree": 0}, "on_each_pair's_order": {"agree": 2, "disagree": 0, "too_close_to_tell": 1}, "mean_difference": 0.0433, "mean_absolute_difference_as_percent_of_the_mean_size": 3.7, "mean_absolute_difference_in_changes_between_members_as_percent_of_their_mean_size": 6.3}, "r²SCAN+rVV10 against RPA+rSE": {"on_each_member's_sign": {"agree": 3, "disagree": 0}, "on_each_pair's_order": {"agree": 2, "disagree": 0, "too_close_to_tell": 1}, "mean_difference": -0.153, "mean_absolute_difference_as_percent_of_the_mean_size": 13.1, "mean_absolute_difference_in_changes_between_members_as_percent_of_their_mean_size": 6.3}, "rev-vdW-DF2 against RPA+rSE": {"on_each_member's_sign": {"agree": 3, "disagree": 0}, "on_each_pair's_order": {"agree": 2, "disagree": 0, "too_close_to_tell": 1}, "mean_difference": -0.0167, "mean_absolute_difference_as_percent_of_the_mean_size": 1.4, "mean_absolute_difference_in_changes_between_members_as_percent_of_their_mean_size": 6.3}, "RPBE-D3 against RPA+rSE": {"on_each_member's_sign": {"agree": 3, "disagree": 0}, "on_each_pair's_order": {"agree": 2, "disagree": 0, "too_close_to_tell": 1}, "mean_difference": 0.08, "mean_absolute_difference_as_percent_of_the_mean_size": 6.9, "mean_absolute_difference_in_changes_between_members_as_percent_of_their_mean_size": 12.5}, "HSE06-D3 against RPA+rSE": {"on_each_member's_sign": {"agree": 3, "disagree": 0}, "on_each_pair's_order": {"agree": 2, "disagree": 0, "too_close_to_tell": 1}, "mean_difference": -0.18, "mean_absolute_difference_as_percent_of_the_mean_size": 15.4, "mean_absolute_difference_in_changes_between_members_as_percent_of_their_mean_size": 43.8}, "ωB97M-V against RPA+rSE": {"on_each_member's_sign": {"agree": 3, "disagree": 0}, "on_each_pair's_order": {"agree": 2, "disagree": 0, "too_close_to_tell": 1}, "mean_difference": -0.103, "mean_absolute_difference_as_percent_of_the_mean_size": 8.9, "mean_absolute_difference_in_changes_between_members_as_percent_of_their_mean_size": 25.0}}}]}